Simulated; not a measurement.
{"material": "P6₃/mmc Ti₂AlN(10-10) on R-3m MgCN₂(01-12)", "family": "metals on semiconductors and insulators", "design": {"substrate": "MgCN2", "film": "Ti2AlN", "fit": 1}, "method": "One abrupt interface between two stoichiometric slabs in vacuum, at 0 K, with the film strained to the substrate. Indices are on the axes of each space group's standard setting. Each crystal was relaxed beforehand in r²SCAN+rVV10 in VASP. The learned potential PET-MAD ranked its faces and endings, and with D3 chose the arrangement, and but for magnetic metals and some other magnets set the film's thinning and inner displacements and each slab's far face, which DFT holds as they are. r²SCAN+rVV10 in our DFT code (PAW, 480 eV, dipole correction) relaxed up to 6 Å on each side of the interface, and the same atoms of each slab alone, for up to three pairs of endings. The values are those of the pair with the highest work of separation less the cost of its two cuts, which is the potential's less what the bare slabs gain in DFT. Band edges are those of the unstrained bulk crystals in HSE06, plus any spin–orbit shift from r²SCAN in VASP, lined up by the atoms' potentials in each slab's middle, and followed to the interface along any field there.", "check_against_measurements": {"summary": "The barriers were compared with published measurements on 249 pairs, whatever face was measured and with a pair's two barriers related by its measured gap, and were 0.45 eV off for electrons and 0.53 for holes (root mean square), with the largest misses on wide gaps. Their differences between two substrates under one metal beat predicting none, though for electrons only narrowly without the gaps of over 5 eV, but those between two metals on one substrate didn't: they were 0.44 eV off against 0.38, though 70% of those measured at 0.2 eV or more had the right sign. The works were compared with those of 62 pairs, mostly from liquid drops on ceramics or glass and then raised by 28% (the median by which the solid metals' calculated surface energies exceed their liquids' measured surface tensions), and were 0.76 J/m² too high on average, most of all on nitrides, SiC and diamond, and their differences were worse than predicting none (1.04 against 0.54 J/m²). The dipole is unchecked. Where two metals' barriers were calculated to differ by 0.65 eV or more, the measured difference was typically a third of that, so a ranking of metals is the calculation's, and may not hold in real contacts. The 25 electron barriers that were calculated at 0.6 eV or less, with 1.5 eV or more for holes, were 0.5 eV too low on average. About a fifth of the library was added after this comparison: most of its magnets, ordered alloys and semimetals, every crystal of over 24 atoms, and those with Pr, Nd or a noble gas. Eleven electron barriers with those metals, seven of them Cr's, were then 0.77 eV off, or 0.43 without Cr on BN, which was 2.2 eV too low. Three more were stopped unfinished.", "properties": {"electron barrier": {"bar": "missed, with an error in a change of substrate of 0.63 eV, against a bar of 0.40 and 1.31 for predicting no change", "least_change_taken_as_resolved": "0.65 eV"}, "hole barrier": {"bar": "missed, with an error in a change of substrate of 0.80 eV, against a bar of 0.40 and 1.71 for predicting no change", "least_change_taken_as_resolved": "0.8 eV"}}, "failed": {"a barrier's change between two metals on one substrate": "an error of 0.44 eV, against a bar of 0.40 and 0.38 for predicting no change", "work of separation": "an error in a change of 1.04 J/m², against a bar of 0.45 and 0.54 for predicting no change"}}, "known_limit": "Against measurements of liquid metals on crystals with a gap, this method's works of separation did worse than predicting no change. They are those of ideal, clean faces, and can be many times the measured ones, above all on diamond, SiC and nitrides. Our DFT code often warns that a k-mesh, which is shifted off Γ, lacks the crystal's symmetry. For 107 bulk crystals with that warning, the HSE06 gaps were within 0.1 eV of VASP's. Its effect on the slabs is untested.", "warnings": ["Nothing tests how far the two crystals would react in time, or whether this interface could be grown. Other faces, endings or oxygen contents can give very different values."], "substrate": {"formula": "MgCN2", "space_group": "R-3m", "lattice_lengths_A": [3.243, 3.243, 14.116], "face": "(01-12)", "cells_in_the_ending": 1, "outer_planes_before_relaxing": "N, MgC at 0.5 Å, N at 0.9 Å, N at 2.6 Å", "on_the_relaxed_bare_face": "each element's outermost atom lies at a depth of 0.0 Å for N, 0.3 Å for C and 0.5 Å for Mg", "hse06_gap_eV": 5.03, "r2scan_rvv10_gap_without_spin_orbit_coupling_eV": 4.21, "spin_orbit_coupling_included": false, "bare_ionisation_energy_eV": 6.16, "bare_electron_affinity_eV": 1.13}, "film": {"formula": "Ti2AlN", "space_group": "P6_3/mmc", "lattice_lengths_A": [2.975, 2.975, 13.605], "face": "(10-10)", "cells_in_the_ending": 1, "outer_planes_before_relaxing": "Al, Ti₂ at 0.9 Å, N₂ at 1.7 Å, Ti₂Al at 2.6 Å", "on_the_relaxed_bare_face": "each element's outermost atom lies at a depth of 0.0 Å for Al, 0.8 Å for Ti and 1.4 Å for N", "note": "The lattice lengths are the unstrained crystal's, and the bare levels the strained film's.", "bare_work_function_eV": 4.04}, "fit": "2 cells of Ti₂AlN(10-10) on 5 of MgCN₂(01-12), with [1-210] along [20-2-1], in 82.1 Å² and 220 atoms; the film is strained by +1.8% and −0.4% in the plane and +0.1% along its normal", "values": {"electron_barrier_eV": 1.75, "hole_barrier_eV": 3.28, "work_of_separation_J_per_m2": 0.53, "shortest_distance_across_A": 2.18, "interface_dipole_eV": 1.16}, "standard_errors": {}, "definitions": {"electron_barrier_eV": "The substrate's conduction edge less the Fermi level.", "hole_barrier_eV": "The Fermi level less the substrate's valence edge.", "work_of_separation_J_per_m2": "The energy to part the interface into two relaxed slabs, with the film still strained.", "shortest_distance_across_A": "The shortest distance between an atom of the substrate and one of the film.", "interface_dipole_eV": "How far joining raises the film's levels against the substrate's, from where a common vacuum level puts them."}, "search": ["the learned potential PET-MAD, with D3's dispersion, relaxed 32 placings, and has a work of separation of 0.81 J/m² for this one", "MgCN₂ ends, before relaxing and in one cell of its face, in N, MgC at 0.5 Å, N at 0.9 Å, N at 2.6 Å", "Ti₂AlN ends, before relaxing and in one cell of its face, in Al, Ti₂ at 0.9 Å, N₂ at 1.7 Å, Ti₂Al at 2.6 Å"], "other_endings": [], "bonding": "shortest distance across 2.18 Å (Al–N, the film's atom first); contacts within 1.17 times their covalent radii and 0.7 Å of both atoms' shortest: Al–N 1.2 per nm² at 2.18 Å, Ti–N 2.4 per nm² at 2.26–2.28 Å, Al–Mg 1.2 per nm² at 2.95 Å, Ti–Mg 1.2 per nm² at 3.29 Å", "structure": {"cell_A": [[3.243, 5.064, 0.0], [-12.971, 5.064, 0.0], [0.0, 0.0, 44.8]], "symbols": "N Mg C N N Mg C N N Mg C N N Mg C N N Mg C N N Mg C N N Mg C N N Mg C N N Mg C N N Mg C N N Mg C N N Mg C N N Mg C N N Mg C N N Mg C N N Mg C N N Mg C N N Mg C N N Mg C N N Mg C N N Mg C N N Mg C N N Mg C N N Mg C N N Mg C N N Mg C N N Mg C N N Mg C N N Mg C N N Mg C N N Mg C N N Mg C N N Mg C N N Mg C N N Mg C N Al Ti Ti N N Ti Ti Al Ti Ti Al N N Ti Ti Al Ti Ti Al N N Ti Ti Al Ti Ti Al N N Ti Ti Al Ti Ti Al N N Ti Ti Al Al Ti Ti N N Ti Ti Al Ti Ti Al N N Ti Ti Al Ti Ti Al N N Ti Ti Al Ti Ti Al N N Ti Ti Al Ti Ti Al N N Ti Ti Al", "substrate_atoms": 140, "positions_from_the_learned_potential_A": [[-8.11, 7.54, 6.73], [-6.49, 8.85, 7.17], [-8.11, 6.38, 7.06], [-8.11, 5.2, 7.42], [-6.49, 8.62, 9.3], [-11.35, 4.95, 9.67], [-9.73, 7.47, 9.72], [-9.73, 6.33, 10.13], [-11.35, 4.58, 11.85], [-9.73, 5.98, 12.3], [-8.11, 8.51, 12.3], [-8.11, 7.37, 12.75], [-6.49, 5.62, 14.46], [-8.11, 7.01, 14.91], [-9.73, 4.48, 14.91], [-9.73, 8.41, 15.36], [-8.11, 6.66, 17.07], [-9.73, 8.05, 17.52], [-8.11, 5.52, 17.52], [-8.11, 9.45, 17.97], [-6.47, 7.71, 19.75], [-8.09, 9.1, 20.12], [-9.73, 6.57, 20.15], [-9.74, 5.43, 20.59], [-8.07, 8.83, 22.46], [-9.68, 5.13, 22.68], [-8.1, 7.65, 22.83], [-8.13, 6.48, 23.16], [-4.87, 7.54, 6.73], [-6.49, 3.78, 7.17], [-4.86, 6.38, 7.06], [-4.86, 5.2, 7.42], [-6.49, 3.56, 9.3], [-8.11, 4.95, 9.67], [-6.49, 7.47, 9.72], [-6.49, 6.33, 10.13], [-8.11, 4.58, 11.85], [-6.49, 5.98, 12.3], [-8.11, 3.44, 12.3], [-4.86, 7.37, 12.75], [-3.24, 5.62, 14.46], [-4.86, 7.01, 14.91], [-6.49, 4.48, 14.91], [-6.49, 8.41, 15.36], [-4.86, 6.66, 17.07], [-6.49, 8.05, 17.52], [-4.86, 5.52, 17.52], [-8.11, 4.38, 17.97], [-6.47, 2.65, 19.74], [-8.1, 4.05, 20.13], [-6.47, 6.56, 20.16], [-6.46, 5.41, 20.58], [-8.07, 3.77, 22.48], [-6.51, 5.22, 22.71], [-4.85, 7.65, 22.83], [-4.87, 6.48, 23.15], [-4.87, 2.48, 6.73], [-3.24, 3.78, 7.17], [-1.62, 6.38, 7.06], [-1.62, 5.2, 7.42], [-3.24, 3.56, 9.3], [-4.87, 4.95, 9.67], [-3.24, 7.47, 9.72], [-3.24, 6.33, 10.13], [-4.86, 4.58, 11.85], [-3.24, 5.98, 12.3], [-4.86, 3.44, 12.3], [-4.86, 2.3, 12.75], [-0.0, 5.62, 14.46], [-4.86, 1.95, 14.91], [-3.24, 4.48, 14.91], [-6.49, 3.34, 15.36], [-1.62, 6.66, 17.07], [-6.49, 2.99, 17.52], [-1.62, 5.52, 17.52], [-4.86, 4.38, 17.97], [-3.26, 2.64, 19.75], [-4.87, 4.06, 20.08], [-3.24, 6.58, 20.15], [-3.25, 5.43, 20.57], [-4.84, 3.73, 22.57], [-3.29, 5.25, 22.66], [-4.83, 2.59, 22.99], [-1.6, 6.49, 23.41], [-11.35, 7.54, 6.73], [-9.73, 8.85, 7.17], [-11.35, 6.38, 7.06], [-11.35, 5.2, 7.42], [-9.73, 8.62, 9.3], [1.62, 4.95, 9.67], [-0.0, 2.41, 9.72], [-0.0, 1.26, 10.13], [1.62, 4.58, 11.85], [-0.0, 0.91, 12.3], [1.62, 3.44, 12.3], [-11.35, 7.37, 12.75], [-9.73, 5.62, 14.46], [-11.35, 7.01, 14.91], [-9.73, 9.55, 14.91], [0.0, 3.34, 15.36], [-11.35, 6.66, 17.07], [-0.0, 2.99, 17.52], [-11.35, 5.52, 17.52], [1.62, 4.38, 17.97], [-9.72, 7.71, 19.73], [1.63, 4.03, 20.08], [0.0, 1.5, 20.16], [0.01, 0.35, 20.59], [1.62, 3.59, 22.38], [-12.94, 5.07, 22.67], [-11.35, 7.56, 22.91], [-11.33, 6.44, 23.42], [-1.62, 2.48, 6.73], [-0.0, 3.78, 7.17], [-1.62, 1.31, 7.06], [1.62, 5.2, 7.42], [-0.0, 3.56, 9.3], [-1.62, 4.95, 9.67], [-3.24, 2.41, 9.72], [-0.0, 6.33, 10.13], [-1.62, 4.58, 11.85], [-0.0, 5.98, 12.3], [-1.62, 3.44, 12.3], [-1.62, 2.3, 12.75], [-0.0, 0.56, 14.46], [-1.62, 1.95, 14.91], [-0.0, 4.48, 14.91], [-3.24, 3.34, 15.36], [-1.62, 1.59, 17.07], [-3.24, 2.99, 17.52], [1.62, 5.52, 17.52], [-1.62, 4.38, 17.97], [-0.01, 2.64, 19.74], [-1.64, 4.05, 20.06], [-3.26, 1.5, 20.16], [-0.03, 5.41, 20.59], [-1.71, 3.76, 22.4], [-0.02, 5.09, 22.68], [-1.67, 2.58, 22.66], [-1.62, 1.39, 22.93], [-5.61, 7.54, 38.07], [-9.93, 4.98, 37.34], [-6.16, 2.49, 37.35], [-4.35, 3.1, 36.73], [-8.49, 9.44, 36.73], [-11.84, 6.24, 35.82], [-2.63, 3.77, 35.83], [-8.04, 3.74, 35.7], [-9.11, 6.26, 34.93], [-5.36, 3.75, 34.93], [0.07, 3.75, 34.95], [-3.57, 4.37, 34.1], [-10.9, 5.64, 34.09], [-12.67, 5.01, 33.23], [-3.42, 2.47, 33.24], [-5.61, 7.54, 33.22], [-9.91, 5.01, 32.39], [-6.18, 2.46, 32.39], [-0.75, 2.48, 32.39], [-4.4, 3.11, 31.53], [-8.45, 9.43, 31.53], [-11.85, 6.28, 30.67], [-2.62, 3.74, 30.67], [-8.04, 3.74, 30.66], [-9.1, 6.28, 29.82], [-5.38, 3.74, 29.83], [0.06, 3.74, 29.88], [-3.61, 4.38, 28.97], [-10.86, 5.65, 28.96], [-12.64, 5.01, 28.15], [-3.45, 2.47, 28.15], [-5.61, 7.55, 28.09], [-9.94, 5.06, 27.23], [-6.15, 2.42, 27.22], [-0.79, 2.37, 27.49], [-2.83, 5.63, 26.32], [-10.03, 6.91, 26.33], [-11.79, 6.26, 25.56], [-2.64, 3.68, 25.76], [0.06, 3.79, 25.46], [-7.23, 5.01, 38.07], [-8.3, 7.52, 37.34], [-4.54, 5.02, 37.35], [-2.73, 5.63, 36.73], [-10.11, 6.91, 36.73], [-10.22, 8.78, 35.82], [-1.01, 6.3, 35.83], [-6.42, 6.27, 35.7], [-7.49, 8.79, 34.93], [-3.74, 6.28, 34.93], [-1.56, 1.22, 34.95], [-1.94, 6.9, 34.1], [-9.28, 8.17, 34.09], [-11.05, 7.54, 33.23], [-1.8, 5.01, 33.24], [-7.24, 5.01, 33.22], [-8.29, 7.54, 32.39], [-4.56, 5.0, 32.39], [0.87, 5.01, 32.39], [-2.77, 5.64, 31.53], [-10.07, 6.9, 31.53], [-10.23, 8.81, 30.67], [-1.0, 6.27, 30.66], [-6.42, 6.28, 30.65], [-7.47, 8.81, 29.83], [-3.75, 6.27, 29.83], [-1.56, 1.22, 29.92], [-1.99, 6.89, 28.95], [-9.24, 8.17, 28.97], [-11.06, 7.58, 28.1], [-1.79, 4.95, 28.09], [-7.24, 5.0, 28.09], [-8.31, 7.57, 27.22], [-4.55, 4.97, 27.23], [0.92, 5.11, 27.52], [-4.44, 3.09, 26.34], [-8.4, 9.45, 26.35], [-10.19, 8.85, 25.72], [-1.1, 6.28, 25.52], [-1.56, 1.18, 25.0]], "relaxed_positions_A": [[-8.11, 7.54, 6.73], [-6.49, 8.85, 7.17], [-8.11, 6.38, 7.06], [-8.11, 5.2, 7.42], [-6.49, 8.62, 9.3], [-11.35, 4.95, 9.67], [-9.73, 7.47, 9.72], [-9.73, 6.33, 10.13], [-11.35, 4.58, 11.85], [-9.73, 5.98, 12.3], [-8.11, 8.51, 12.3], [-8.11, 7.37, 12.75], [-6.49, 5.62, 14.46], [-8.11, 7.01, 14.91], [-9.73, 4.48, 14.91], [-9.73, 8.41, 15.36], [-8.11, 6.66, 17.07], [-9.73, 8.05, 17.52], [-8.11, 5.52, 17.52], [-8.11, 9.45, 17.97], [-6.47, 7.71, 19.71], [-8.1, 9.1, 20.17], [-9.71, 6.57, 20.13], [-9.72, 5.43, 20.58], [-8.05, 8.82, 22.4], [-9.69, 5.15, 22.7], [-8.07, 7.65, 22.79], [-8.1, 6.49, 23.14], [-4.87, 7.54, 6.73], [-6.49, 3.78, 7.17], [-4.86, 6.38, 7.06], [-4.86, 5.2, 7.42], [-6.49, 3.56, 9.3], [-8.11, 4.95, 9.67], [-6.49, 7.47, 9.72], [-6.49, 6.33, 10.13], [-8.11, 4.58, 11.85], [-6.49, 5.98, 12.3], [-8.11, 3.44, 12.3], [-4.86, 7.37, 12.75], [-3.24, 5.62, 14.46], [-4.86, 7.01, 14.91], [-6.49, 4.48, 14.91], [-6.49, 8.41, 15.36], [-4.86, 6.66, 17.07], [-6.49, 8.05, 17.52], [-4.86, 5.52, 17.52], [-8.11, 4.38, 17.97], [-6.49, 2.67, 19.7], [-8.11, 4.04, 20.17], [-6.48, 6.57, 20.13], [-6.48, 5.42, 20.56], [-8.08, 3.76, 22.44], [-6.49, 5.19, 22.7], [-4.85, 7.64, 22.8], [-4.86, 6.47, 23.12], [-4.87, 2.48, 6.73], [-3.24, 3.78, 7.17], [-1.62, 6.38, 7.06], [-1.62, 5.2, 7.42], [-3.24, 3.56, 9.3], [-4.87, 4.95, 9.67], [-3.24, 7.47, 9.72], [-3.24, 6.33, 10.13], [-4.86, 4.58, 11.85], [-3.24, 5.98, 12.3], [-4.86, 3.44, 12.3], [-4.86, 2.3, 12.75], [0.0, 5.62, 14.46], [-4.86, 1.95, 14.91], [-3.24, 4.48, 14.91], [-6.49, 3.34, 15.36], [-1.62, 6.66, 17.07], [-6.49, 2.99, 17.52], [-1.62, 5.52, 17.52], [-4.86, 4.38, 17.97], [-3.26, 2.64, 19.69], [-4.87, 4.03, 20.14], [-3.26, 6.58, 20.12], [-3.26, 5.44, 20.54], [-4.87, 3.73, 22.42], [-3.25, 5.21, 22.67], [-4.87, 2.6, 22.89], [-1.64, 6.52, 23.34], [-11.35, 7.54, 6.73], [-9.73, 8.85, 7.17], [-11.35, 6.38, 7.06], [-11.35, 5.2, 7.42], [-9.73, 8.62, 9.3], [1.62, 4.95, 9.67], [-0.0, 2.41, 9.72], [-0.0, 1.26, 10.13], [1.62, 4.58, 11.85], [0.0, 0.91, 12.3], [1.62, 3.44, 12.3], [-11.35, 7.37, 12.75], [-9.73, 5.62, 14.46], [-11.35, 7.01, 14.91], [-9.73, 9.55, 14.91], [0.0, 3.34, 15.36], [-11.35, 6.66, 17.07], [0.0, 2.99, 17.52], [-11.35, 5.52, 17.52], [1.62, 4.38, 17.97], [-9.71, 7.71, 19.68], [1.63, 4.02, 20.14], [0.01, 1.48, 20.13], [0.03, 0.34, 20.58], [1.62, 3.6, 22.27], [-12.96, 5.09, 22.77], [-11.32, 7.57, 22.83], [-11.29, 6.46, 23.37], [-1.62, 2.48, 6.73], [-0.0, 3.78, 7.17], [-1.62, 1.31, 7.06], [1.62, 5.2, 7.42], [-0.0, 3.56, 9.3], [-1.62, 4.95, 9.67], [-3.24, 2.41, 9.72], [-0.0, 6.33, 10.13], [-1.62, 4.58, 11.85], [0.0, 5.98, 12.3], [-1.62, 3.44, 12.3], [-1.62, 2.3, 12.75], [0.0, 0.56, 14.46], [-1.62, 1.95, 14.91], [0.0, 4.48, 14.91], [-3.24, 3.34, 15.36], [-1.62, 1.59, 17.07], [-3.24, 2.99, 17.52], [1.62, 5.52, 17.52], [-1.62, 4.38, 17.97], [-0.01, 2.62, 19.68], [-1.63, 4.03, 20.1], [-3.26, 1.49, 20.11], [-0.02, 5.41, 20.54], [-1.69, 3.78, 22.25], [-0.03, 5.09, 22.7], [-1.66, 2.59, 22.52], [-1.63, 1.41, 22.83], [-5.61, 7.54, 38.08], [-9.93, 4.99, 37.36], [-6.16, 2.5, 37.36], [-4.35, 3.11, 36.74], [-8.49, 9.44, 36.75], [-11.84, 6.25, 35.84], [-2.63, 3.77, 35.84], [-8.04, 3.74, 35.71], [-9.11, 6.26, 34.94], [-5.36, 3.75, 34.94], [0.07, 3.75, 34.96], [-3.57, 4.37, 34.11], [-10.9, 5.65, 34.11], [-12.68, 5.01, 33.25], [-3.42, 2.48, 33.25], [-5.61, 7.54, 33.23], [-9.91, 5.02, 32.4], [-6.18, 2.47, 32.4], [-0.75, 2.48, 32.4], [-4.4, 3.11, 31.54], [-8.45, 9.44, 31.54], [-11.85, 6.28, 30.67], [-2.62, 3.75, 30.68], [-8.05, 3.75, 30.67], [-9.09, 6.27, 29.84], [-5.38, 3.75, 29.84], [0.06, 3.75, 29.87], [-3.61, 4.39, 28.98], [-10.85, 5.65, 28.97], [-12.66, 5.02, 28.14], [-3.45, 2.48, 28.15], [-5.62, 7.54, 28.14], [-9.93, 5.05, 27.26], [-6.17, 2.44, 27.26], [-0.77, 2.39, 27.48], [-2.88, 5.67, 26.33], [-9.99, 6.88, 26.34], [-11.8, 6.25, 25.57], [-2.65, 3.69, 25.82], [0.05, 3.79, 25.36], [-7.24, 5.01, 38.08], [-8.31, 7.52, 37.36], [-4.54, 5.03, 37.36], [-2.73, 5.64, 36.74], [-10.11, 6.91, 36.75], [-10.22, 8.78, 35.84], [-1.01, 6.3, 35.84], [-6.42, 6.28, 35.71], [-7.49, 8.8, 34.94], [-3.74, 6.29, 34.94], [-1.56, 1.22, 34.96], [-1.95, 6.91, 34.11], [-9.28, 8.18, 34.11], [-11.05, 7.54, 33.25], [-1.8, 5.01, 33.25], [-7.24, 5.01, 33.23], [-8.29, 7.55, 32.4], [-4.56, 5.0, 32.4], [0.87, 5.02, 32.4], [-2.78, 5.65, 31.54], [-10.07, 6.91, 31.54], [-10.23, 8.81, 30.67], [-1.0, 6.28, 30.67], [-6.43, 6.28, 30.67], [-7.47, 8.8, 29.84], [-3.76, 6.28, 29.84], [-1.56, 1.22, 29.91], [-2.0, 6.91, 28.97], [-9.24, 8.17, 28.97], [-11.05, 7.58, 28.1], [-1.79, 4.97, 28.1], [-7.24, 5.01, 28.14], [-8.3, 7.56, 27.25], [-4.56, 5.0, 27.26], [0.9, 5.1, 27.5], [-4.5, 3.14, 26.34], [-8.36, 9.42, 26.34], [-10.18, 8.84, 25.75], [-1.11, 6.31, 25.54], [-1.6, 1.2, 25.01]], "largest_force_eV_per_A": 0.063}, "run_times": ["structure search with the learned potential PET-MAD and D3 (220 atoms): 553 s on 16 vCPUs (Intel Xeon).", "r²SCAN+rVV10 potentials and edges of a bulk crystal in our DFT code (4 atoms): 4 s on 16 vCPUs (AMD EPYC).", "HSE06 band edges of a bulk crystal in our DFT code (4 atoms): 6 s on 16 vCPUs (AMD EPYC).", "r²SCAN+rVV10 relaxation of a slab in our DFT code, 3 runs (80 to 220 atoms): 168 to 1,251 s each on 16 vCPUs (Intel Xeon).", "r²SCAN+rVV10 single point of a slab in our DFT code (220 atoms): 286 s on 60 vCPUs (Intel Xeon).", "r²SCAN+rVV10 single point of a slab in our DFT code, 2 runs (80 to 140 atoms): 72 to 261 s each on 16 vCPUs (Intel Xeon)."]}